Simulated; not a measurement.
{"series": "Selective deposition: Mo(PhEt)₂ [bis(ethylbenzene)molybdenum] on a layer of pyridine on each surface", "what_changes": "the surface", "about": "These values are gathered from the members' own records, and the series may have further members that aren't given here. A pair of members is compared in the methods that have both. The methods disagree on it if two put it in opposite orders, each by more than any stated margin, and it's otherwise too close to tell if one is within that margin. Signs are counted likewise. A percentage is null where the mean size is within the margin. Agreement between methods doesn't show that they're right.", "quantities": [{"quantity": "the whole precursor's adsorption energy on the full layer, in eV", "methods_and_checks": ["Plane-wave PAW DFT on slabs in the DFT code. Learned potentials proposed the structures, r²SCAN+rVV10 converged them, and any other method is a single point on those. Energies have no zero-point terms. Each member has the fastest of its searched reactions, by transition-state theory at 250 °C and 10 Pa, so the sort can change along the series. A product can fall back until its by-product leaves, or until a further step uses it up, which is assumed to take a second. An H atom that splits off an arriving molecule on a metal is assumed not to return. The layer is one packing in a small periodic cell, on an ideal slab, and a missing molecule repeats in every cell. A real layer has a range of gaps, and boundaries and dirt, and can spread aside to make room. A co-reactant can also change it, as by hydrolysing a silane's remaining ligands. So these numbers don't say whether a real film grows. No barrier in a layer has been checked against a measurement. Forty cases on layers were searched again, from another seed and with twice the effort. In r²SCAN+rVV10, 76 bound states moved by 0.06 eV on average (5% of the binding), and three were lower by 0.2 to 0.9 eV. 126 reactions' tops moved by 0.15 eV (13% of their mean distance from the gas's level): 12 were lower by 0.2 to 1.3 eV, and 14 higher by 0.2 to 1.0. So the fastest rate at 250 °C moved over a hundredfold on 17 of 75 faces. Both searches share their potentials and their rules for sites, and can miss the same path. These are calculated steps on ideal slabs, and no forecast of whether or where a film grows, even where the methods agree. A rule that we built on such steps called 22 of 50 published cases of selective deposition rightly (44%), where always saying “no selectivity” gets 25."], "members": [{"member": "bare TiN(100)", "r²SCAN+rVV10": -0.7, "rev-vdW-DF2": -0.59, "optB88-vdW": -0.88}]}, {"quantity": "the energy of the fastest reaction's top on the full layer, from the reactants, in eV", "methods_and_checks": ["Plane-wave PAW DFT on slabs in the DFT code. Learned potentials proposed the structures, r²SCAN+rVV10 converged them, and any other method is a single point on those. Energies have no zero-point terms. Each member has the fastest of its searched reactions, by transition-state theory at 250 °C and 10 Pa, so the sort can change along the series. A product can fall back until its by-product leaves, or until a further step uses it up, which is assumed to take a second. An H atom that splits off an arriving molecule on a metal is assumed not to return. The layer is one packing in a small periodic cell, on an ideal slab, and a missing molecule repeats in every cell. A real layer has a range of gaps, and boundaries and dirt, and can spread aside to make room. A co-reactant can also change it, as by hydrolysing a silane's remaining ligands. So these numbers don't say whether a real film grows. No barrier in a layer has been checked against a measurement. Forty cases on layers were searched again, from another seed and with twice the effort. In r²SCAN+rVV10, 76 bound states moved by 0.06 eV on average (5% of the binding), and three were lower by 0.2 to 0.9 eV. 126 reactions' tops moved by 0.15 eV (13% of their mean distance from the gas's level): 12 were lower by 0.2 to 1.3 eV, and 14 higher by 0.2 to 1.0. So the fastest rate at 250 °C moved over a hundredfold on 17 of 75 faces. Both searches share their potentials and their rules for sites, and can miss the same path. These are calculated steps on ideal slabs, and no forecast of whether or where a film grows, even where the methods agree. A rule that we built on such steps called 22 of 50 published cases of selective deposition rightly (44%), where always saying “no selectivity” gets 25."], "members": [{"member": "bare TiN(100)", "note": "Mo(PhEt)₂ → C₁₆H₁₉Mo* + H*, by C–H scission, with the H going to an inhibitor's C. Somewhere on its path inhibitors have moved across the face, with no barrier calculated for that. Somewhere on its path other bonds changed too, or an inhibitor was pushed up.", "r²SCAN+rVV10": 1.97, "rev-vdW-DF2": 2.07, "optB88-vdW": 1.79}]}, {"quantity": "the whole precursor's adsorption energy on the layer with one molecule missing, in eV", "methods_and_checks": ["Plane-wave PAW DFT on slabs in the DFT code. Learned potentials proposed the structures, r²SCAN+rVV10 converged them, and any other method is a single point on those. Energies have no zero-point terms. Each member has the fastest of its searched reactions, by transition-state theory at 250 °C and 10 Pa, so the sort can change along the series. A product can fall back until its by-product leaves, or until a further step uses it up, which is assumed to take a second. An H atom that splits off an arriving molecule on a metal is assumed not to return. The layer is one packing in a small periodic cell, on an ideal slab, and a missing molecule repeats in every cell. A real layer has a range of gaps, and boundaries and dirt, and can spread aside to make room. A co-reactant can also change it, as by hydrolysing a silane's remaining ligands. So these numbers don't say whether a real film grows. No barrier in a layer has been checked against a measurement. Forty cases on layers were searched again, from another seed and with twice the effort. In r²SCAN+rVV10, 76 bound states moved by 0.06 eV on average (5% of the binding), and three were lower by 0.2 to 0.9 eV. 126 reactions' tops moved by 0.15 eV (13% of their mean distance from the gas's level): 12 were lower by 0.2 to 1.3 eV, and 14 higher by 0.2 to 1.0. So the fastest rate at 250 °C moved over a hundredfold on 17 of 75 faces. Both searches share their potentials and their rules for sites, and can miss the same path. These are calculated steps on ideal slabs, and no forecast of whether or where a film grows, even where the methods agree. A rule that we built on such steps called 22 of 50 published cases of selective deposition rightly (44%), where always saying “no selectivity” gets 25."], "members": [{"member": "bare TiN(100)", "r²SCAN+rVV10": -0.67, "rev-vdW-DF2": -0.58, "optB88-vdW": -0.89}]}, {"quantity": "the energy of the fastest reaction's top on the layer with one molecule missing, from the reactants, in eV", "methods_and_checks": ["Plane-wave PAW DFT on slabs in the DFT code. Learned potentials proposed the structures, r²SCAN+rVV10 converged them, and any other method is a single point on those. Energies have no zero-point terms. Each member has the fastest of its searched reactions, by transition-state theory at 250 °C and 10 Pa, so the sort can change along the series. A product can fall back until its by-product leaves, or until a further step uses it up, which is assumed to take a second. An H atom that splits off an arriving molecule on a metal is assumed not to return. The layer is one packing in a small periodic cell, on an ideal slab, and a missing molecule repeats in every cell. A real layer has a range of gaps, and boundaries and dirt, and can spread aside to make room. A co-reactant can also change it, as by hydrolysing a silane's remaining ligands. So these numbers don't say whether a real film grows. No barrier in a layer has been checked against a measurement. Forty cases on layers were searched again, from another seed and with twice the effort. In r²SCAN+rVV10, 76 bound states moved by 0.06 eV on average (5% of the binding), and three were lower by 0.2 to 0.9 eV. 126 reactions' tops moved by 0.15 eV (13% of their mean distance from the gas's level): 12 were lower by 0.2 to 1.3 eV, and 14 higher by 0.2 to 1.0. So the fastest rate at 250 °C moved over a hundredfold on 17 of 75 faces. Both searches share their potentials and their rules for sites, and can miss the same path. These are calculated steps on ideal slabs, and no forecast of whether or where a film grows, even where the methods agree. A rule that we built on such steps called 22 of 50 published cases of selective deposition rightly (44%), where always saying “no selectivity” gets 25."], "members": [{"member": "bare TiN(100)", "note": "Mo(PhEt)₂ → C₁₆H₁₉Mo* + H*, by C–H scission, with the H going to an inhibitor's C. Somewhere on its path other bonds changed too, or an inhibitor was pushed up.", "r²SCAN+rVV10": 1.47, "rev-vdW-DF2": 1.57, "optB88-vdW": 1.29}]}]}